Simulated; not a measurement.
{"property": "wetting of a surface by a metal: the energies of its first pseudomorphic layers", "metal": "Zr", "substrate": "V(100)", "series": ["Whole layers on V(100), by the metal", "Whole layers of Zr, by the substrate"], "slab": "The slab was cut from the bulk crystal, and its lowest 2 atoms are held. Its cell has 10 atoms.", "method": "Plane-wave PAW DFT, with a dipole correction, a 16×16 k-mesh shifted off Γ and 0.15 eV of Gaussian smearing, from which the energies are extrapolated to none. r²SCAN+rVV10 (cutoff 450 eV) chose the structures. PBEsol (420 eV), rev-vdW-DF2 (420 eV) and RPBE (420 eV) relaxed those again wherever they give a value, with no wider search. Each of these has its own lattice constant. In the DFT code each final energy had a search for lower electronic states with collinear spins, which doesn't try every magnetic order. There is no spin–orbit, zero-point or thermal term, and no vibrations were calculated. The free atom is in each method's lowest state, which needn't be the real atom's.", "search": "Each layer has one atom in the face's smallest cell. It was relaxed from each deep hollow of the best stack so far. Each method then relaxed the best again from a shifted start with no symmetry, while the other places may be saddles. The buried layer began as the first, with its atom and the substrate's top one swapped. The face's smallest cell allows nothing with a longer period, such as a slightly denser or looser layer, a dislocation, a ripple, or an alloy or antiferromagnetic order within a layer, any of which could lie lower. The clean face is unreconstructed too, which favours wetting where the real one reconstructs.", "definitions": "A layer's energy is the best stack's with it less the best without it, for each atom, over the unstrained bulk metal. If the first is negative, a whole layer is lower than large islands on this bare surface, so the metal wets it in equilibrium. If it's positive, this pseudomorphic layer alone doesn't wet.", "known_errors": "This method missed our own mark against measurements. In r²SCAN+rVV10 the first layer's sign gave the observed growth in 29 of 35 pairs, and wrongly said 'wets' in 1 and 'does not wet' in 5, while guessing that metals alone are wetted gets 29. Most of the latter misses are cobalt's. Real growth needn't be in equilibrium, and no nitride or carbide was among those pairs. On twelve of their own faces, metals' layers, which should be zero, were within 0.04 eV of it (about 1% of their cohesive energies). The smallest cell can hold a layer that isn't stable. Growing a stack layer by layer can miss a lower one. ", "doubts": ["Some of these results are doubtful; see the notes after them."], "layers'_energies_over_the_bulk_metal_eV": {"layer 1": {"r²SCAN+rVV10": -0.44, "PBEsol": -0.45, "rev-vdW-DF2": -0.42, "RPBE": -0.36}, "layer 2": {"r²SCAN+rVV10": 0.34, "PBEsol": 0.3, "rev-vdW-DF2": 0.29, "RPBE": 0.31}, "layer 3": {"r²SCAN+rVV10": -0.1, "PBEsol": -0.13, "rev-vdW-DF2": -0.12, "RPBE": -0.1}}, "agreement_on_the_sign": {"layer 1": "all 4 methods agree", "layer 2": "all 4 methods agree", "layer 3": "all 4 methods agree"}, "first_layer's_change_of_the_surface_energy_J_per_m2": {"r²SCAN+rVV10": -0.79, "PBEsol": -0.83, "rev-vdW-DF2": -0.75, "RPBE": -0.64}, "first_layer's_binding_against_free_atoms_eV": {"r²SCAN+rVV10": 6.39, "PBEsol": 7.24, "rev-vdW-DF2": 6.77, "RPBE": 6.02}, "first_layer_buried_under_the_substrate's_top_layer_over_lying_on_it_eV": {"r²SCAN+rVV10": 0.96, "PBEsol": 1.36, "rev-vdW-DF2": 1.27, "RPBE": 1.11}, "free_atom's_unpaired_electrons": {"r²SCAN+rVV10": 4.0, "PBEsol": 4.0, "rev-vdW-DF2": 2.0, "RPBE": 2.0}, "bulk_metal_cohesive_energy_eV": {"r²SCAN+rVV10": 5.96, "PBEsol": 6.79, "rev-vdW-DF2": 6.35, "RPBE": 5.66}, "in_r²SCAN+rVV10": {"surface_cell_ang": [[2.975, 0.0], [0.0, 2.975]], "bulk_metal": "hcp, with a = 3.234 Å and c = 5.139 Å", "principal_strains_of_the_layers_percent": {"against fcc (100) at the same volume per atom": [-7.2, -7.2]}, "clean_slab": {"work_function_eV": 3.85}, "with 1 layer": {"neighbours_beneath_from_the_first_layer_up": ["4 V at 2.81 Å, and straight above V at a depth of 3.32 Å"], "bader_charges_from_the_first_layer_up_e": [0.17], "Hirshfeld_moments_from_the_first_layer_up_muB": [-0.56], "top_layer's_d_band_centre_within_-10_to_8_eV_of_the_Fermi_level_eV": 1.6, "work_function_eV": 4.14, "atoms_ang": ["V 0.000 0.000 2.000", "V 1.488 1.488 3.488", "V -0.004 0.000 4.962", "V 1.477 1.488 6.475", "V -0.017 0.000 7.955", "V 1.467 1.488 9.440", "V -0.022 0.000 10.924", "V 1.467 1.488 12.431", "V -0.018 0.000 13.913", "V 1.472 1.488 15.359", "Zr 2.960 2.975 17.228"]}, "with 2 layers": {"neighbours_beneath_from_the_first_layer_up": ["4 V at 2.97 Å, and straight above V at a depth of 3.49 Å", "4 Zr at 3.13 Å, and straight above V at a depth of 4.42 Å"], "Hirshfeld_moments_from_the_first_layer_up_muB": [0.13, 0.54], "top_layer's_d_band_centre_within_-10_to_8_eV_of_the_Fermi_level_eV": 1.56, "work_function_eV": 4.19, "atoms_ang": ["V 0.000 0.000 2.000", "V 1.488 1.488 3.488", "V 0.000 0.000 4.962", "V 1.488 1.488 6.472", "V -0.001 0.000 7.948", "V 1.484 1.488 9.438", "V -0.006 0.000 10.919", "V 1.480 1.488 12.425", "V -0.010 0.000 13.913", "V 1.475 1.488 15.304", "Zr 2.960 2.975 17.401", "Zr 4.447 4.463 19.724"]}, "with 3 layers": {"neighbours_beneath_from_the_first_layer_up": ["4 V at 2.88 Å, and straight above V at a depth of 3.39 Å", "4 Zr at 3.55 Å, and straight above V at a depth of 4.83 Å", "4 Zr at 3.08 Å, and straight above Zr at a depth of 5.11 Å"], "Hirshfeld_moments_from_the_first_layer_up_muB": [0.02, 0.05, -0.42], "top_layer's_d_band_centre_within_-10_to_8_eV_of_the_Fermi_level_eV": 1.6, "work_function_eV": 4.06, "atoms_ang": ["V 0.000 0.000 2.000", "V 1.488 1.488 3.488", "V 0.000 0.000 4.962", "V 1.489 1.488 6.476", "V 0.002 0.000 7.955", "V 1.490 1.488 9.441", "V 0.003 0.000 10.924", "V 1.493 1.488 12.439", "V 0.007 0.000 13.917", "V 1.496 1.488 15.337", "Zr 2.984 2.975 17.304", "Zr 4.471 4.463 20.164", "Zr 5.958 5.950 22.412"]}, "with the buried layer": {"top_atoms_ang": ["V 1.494 1.488 12.416", "V 0.007 0.000 13.836", "Zr 1.495 1.488 15.878", "V 2.983 2.975 18.021"]}}, "notes_on_the_results": {"doubts": ["The clean slab is magnetic in r²SCAN+rVV10 and RPBE, which may be an artefact, and the energies there include whatever of that magnetism the metal quenches."]}, "run_times": ["r²SCAN+rVV10 relaxation of a bulk metal in the DFT code, 2 runs (1 to 2 atoms): 10 to 15 s each on 8 vCPUs (AMD EPYC).", "r²SCAN+rVV10 relaxation of a clean slab (10 atoms): 377 s on 16 vCPUs (AMD EPYC).", "r²SCAN+rVV10 relaxation of whole layers, with the search for lower states, in the DFT code, 6 runs (11 to 13 atoms): 387 to 1,096 s each on 8 vCPUs (AMD EPYC).", "r²SCAN+rVV10 relaxation of whole layers from a shifted start, with no symmetry, in the DFT code, 8 runs (11 to 13 atoms): 281 to 630 s each on 8 vCPUs (AMD EPYC).", "PBEsol relaxation of a bulk metal in the DFT code, 2 runs (1 to 2 atoms): 10 to 11 s each on 8 vCPUs (AMD EPYC).", "PBEsol relaxation of a clean slab (10 atoms): 21 s on 16 vCPUs (AMD EPYC).", "PBEsol relaxation of whole layers, with the search for lower states, in the DFT code, 4 runs (11 to 13 atoms): 302 to 662 s each on 8 vCPUs (AMD EPYC).", "PBEsol relaxation of whole layers from a shifted start, with no symmetry, in the DFT code, 4 runs (11 to 13 atoms): 142 to 641 s each on 8 vCPUs (AMD EPYC).", "rev-vdW-DF2 relaxation of a bulk metal in the DFT code, 2 runs (1 to 2 atoms): 11 to 14 s each on 8 vCPUs (AMD EPYC).", "rev-vdW-DF2 relaxation of a clean slab (10 atoms): 24 s on 16 vCPUs (AMD EPYC).", "rev-vdW-DF2 relaxation of whole layers, with the search for lower states, in the DFT code, 4 runs (11 to 13 atoms): 185 to 268 s each on 8 vCPUs (AMD EPYC).", "rev-vdW-DF2 relaxation of whole layers from a shifted start, with no symmetry, in the DFT code, 4 runs (11 to 13 atoms): 200 to 392 s each on 8 vCPUs (AMD EPYC, Intel Xeon).", "RPBE relaxation of a bulk metal in the DFT code, 2 runs (1 to 2 atoms): 9 to 10 s each on 8 vCPUs (AMD EPYC).", "RPBE relaxation of a clean slab (10 atoms): 34 s on 16 vCPUs (AMD EPYC).", "RPBE relaxation of whole layers, with the search for lower states, in the DFT code, 4 runs (11 to 13 atoms): 350 to 470 s each on 8 vCPUs (AMD EPYC, Intel Xeon).", "RPBE relaxation of whole layers from a shifted start, with no symmetry, in the DFT code, 4 runs (11 to 13 atoms): 159 to 347 s each on 8 vCPUs (AMD EPYC).", "r²SCAN+rVV10 single point of a clean slab, with the search for lower states, in the DFT code (10 atoms): 123 s on 16 vCPUs (AMD EPYC).", "r²SCAN+rVV10 states of a free atom in the DFT code (1 atoms): 291 s on 8 vCPUs (AMD EPYC).", "PBEsol single point of a clean slab, with the search for lower states, in the DFT code (10 atoms): 49 s on 16 vCPUs (AMD EPYC).", "PBEsol states of a free atom in the DFT code (1 atoms): 100 s on 8 vCPUs (AMD EPYC).", "rev-vdW-DF2 single point of a clean slab, with the search for lower states, in the DFT code (10 atoms): 58 s on 16 vCPUs (AMD EPYC).", "rev-vdW-DF2 states of a free atom in the DFT code (1 atoms): 60 s on 8 vCPUs (AMD EPYC).", "RPBE single point of a clean slab, with the search for lower states, in the DFT code (10 atoms): 94 s on 16 vCPUs (AMD EPYC).", "RPBE states of a free atom in the DFT code (1 atoms): 22 s on 8 vCPUs (AMD EPYC)."]}